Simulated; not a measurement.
{"series": "Ordered monolayers: R–COOH → RCOO* + ½ H₂; bare Pt(111); 2.50 molecules per nm²", "what_changes": "the tail", "about": "These values are gathered from the members' own records, and the series may have further members that aren't given here. A pair of members is compared in the methods that have both. The methods disagree on it if two put it in opposite orders, each by more than any stated margin, and it's otherwise too close to tell if one is within that margin. Signs are counted likewise. A percentage is null where the mean size is within the margin. Agreement between methods doesn't show that they're right.", "quantities": [{"quantity": "the energy of the equation, per molecule, in eV", "methods_and_checks": ["Plane-wave PAW DFT in VASP 6.6.1, at 0 K with no vibrations. rev-vdW-DF2 relaxed the structures, and r²SCAN+rVV10, optB88-vdW and BEEF-vdW are single points on those. These calculations missed our marks against measured monolayers, as their changes of work function are off by 69 to 87%, mostly too negative, and their energies are unchecked. A second, harder search of 55 random layers found a packing over 0.1 eV lower for 3 of them, by up to 0.3 eV (16%). It moved their changes of work function, which depend strongly on the packing, by about 0.14 eV (12%) on average, and by up to 1.6 eV."], "members": [{"member": "R = 1H,1H,2H,2H-perfluorohexyl", "rev-vdW-DF2": -0.68, "r²SCAN+rVV10": -0.96, "optB88-vdW": -0.98, "BEEF-vdW": -0.37}, {"member": "R = 1H,1H,2H,2H-perfluorodecyl", "rev-vdW-DF2": -0.85, "r²SCAN+rVV10": -1.13, "optB88-vdW": -1.33, "BEEF-vdW": -0.75}], "agreement": {"margin": 0.1, "all methods": {"on_each_member's_sign": {"agree": 2, "disagree": 0}, "on_each_pair's_order": {"agree": 1, "disagree": 0}}, "r²SCAN+rVV10 against rev-vdW-DF2": {"on_each_member's_sign": {"agree": 2, "disagree": 0}, "on_each_pair's_order": {"agree": 1, "disagree": 0}, "mean_difference": -0.28, "mean_absolute_difference_as_percent_of_the_mean_size": 36.6, "mean_absolute_difference_in_changes_between_members_as_percent_of_their_mean_size": 0.0}, "optB88-vdW against rev-vdW-DF2": {"on_each_member's_sign": {"agree": 2, "disagree": 0}, "on_each_pair's_order": {"agree": 1, "disagree": 0}, "mean_difference": -0.39, "mean_absolute_difference_as_percent_of_the_mean_size": 51.0, "mean_absolute_difference_in_changes_between_members_as_percent_of_their_mean_size": 105.9}, "BEEF-vdW against rev-vdW-DF2": {"on_each_member's_sign": {"agree": 2, "disagree": 0}, "on_each_pair's_order": {"agree": 1, "disagree": 0}, "mean_difference": 0.205, "mean_absolute_difference_as_percent_of_the_mean_size": 26.8, "mean_absolute_difference_in_changes_between_members_as_percent_of_their_mean_size": 123.5}}}, {"quantity": "the change of work function, in eV", "methods_and_checks": ["Plane-wave PAW DFT in VASP 6.6.1, at 0 K with no vibrations. rev-vdW-DF2 relaxed the structures, and r²SCAN+rVV10, optB88-vdW and BEEF-vdW are single points on those. These calculations missed our marks against measured monolayers, as their changes of work function are off by 69 to 87%, mostly too negative, and their energies are unchecked. A second, harder search of 55 random layers found a packing over 0.1 eV lower for 3 of them, by up to 0.3 eV (16%). It moved their changes of work function, which depend strongly on the packing, by about 0.14 eV (12%) on average, and by up to 1.6 eV."], "members": [{"member": "R = 1H,1H,2H,2H-perfluorohexyl", "rev-vdW-DF2": -0.17, "r²SCAN+rVV10": -0.15, "optB88-vdW": -0.12, "BEEF-vdW": -0.03}, {"member": "R = 1H,1H,2H,2H-perfluorodecyl", "rev-vdW-DF2": 0.0, "r²SCAN+rVV10": 0.02, "optB88-vdW": 0.05, "BEEF-vdW": 0.15}], "agreement": {"margin": 0.3, "all methods": {"on_each_member's_sign": {"agree": 0, "disagree": 0, "too_close_to_tell": 2}, "on_each_pair's_order": {"agree": 0, "disagree": 0, "too_close_to_tell": 1}}, "r²SCAN+rVV10 against rev-vdW-DF2": {"on_each_member's_sign": {"agree": 0, "disagree": 0, "too_close_to_tell": 2}, "on_each_pair's_order": {"agree": 0, "disagree": 0, "too_close_to_tell": 1}, "mean_difference": 0.02, "mean_absolute_difference_as_percent_of_the_mean_size": null, "mean_absolute_difference_in_changes_between_members_as_percent_of_their_mean_size": null}, "optB88-vdW against rev-vdW-DF2": {"on_each_member's_sign": {"agree": 0, "disagree": 0, "too_close_to_tell": 2}, "on_each_pair's_order": {"agree": 0, "disagree": 0, "too_close_to_tell": 1}, "mean_difference": 0.05, "mean_absolute_difference_as_percent_of_the_mean_size": null, "mean_absolute_difference_in_changes_between_members_as_percent_of_their_mean_size": null}, "BEEF-vdW against rev-vdW-DF2": {"on_each_member's_sign": {"agree": 0, "disagree": 0, "too_close_to_tell": 2}, "on_each_pair's_order": {"agree": 0, "disagree": 0, "too_close_to_tell": 1}, "mean_difference": 0.145, "mean_absolute_difference_as_percent_of_the_mean_size": null, "mean_absolute_difference_in_changes_between_members_as_percent_of_their_mean_size": null}}}]}